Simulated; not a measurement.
{"material": "Cmcm FeAl₆(100) on F-43m SiC(110)", "family": "metals on semiconductors and insulators", "design": {"substrate": "SiC", "film": "FeAl6", "fit": 1}, "method": "One abrupt interface between two stoichiometric slabs in vacuum, at 0 K, with the film strained to the substrate. Each crystal was relaxed beforehand in r²SCAN+rVV10 in VASP. The learned potential PET-MAD ranked its faces and endings, and with D3 chose the arrangement, and but for a ferromagnet set the film's thinning and inner displacements and each slab's far face, which DFT holds as they are. r²SCAN+rVV10 in our DFT code (PAW, 480 eV, dipole correction) relaxed up to 6 Å on each side of the interface, and the same atoms of each slab alone, for up to three pairs of endings. The values are those of the pair with the highest work of separation less what its two cuts cost in the potential. Band edges are those of the unstrained bulk crystals in HSE06, plus any spin–orbit shift from r²SCAN in VASP, lined up by the atoms' potentials in each slab's middle, and followed to the interface along any field there.", "check_against_measurements": {"summary": "The barriers were compared with published measurements on 249 pairs, whatever face was measured and with a pair's two barriers related by its measured gap, and were 0.45 eV off for electrons and 0.53 for holes (root mean square), with the largest misses on wide gaps. Their differences between two substrates under one metal beat predicting none, though for electrons only narrowly without the gaps of over 5 eV, but those between two metals on one substrate didn't: they were 0.44 eV off against 0.38, though 70% of those measured at 0.2 eV or more had the right sign. The works were compared with those of 62 pairs, mostly from liquid drops on ceramics or glass and then raised by 28% (the median by which the solid metals' calculated surface energies exceed their liquids' measured surface tensions), and were 0.76 J/m² too high on average, most of all on nitrides, SiC and diamond, and their differences were worse than predicting none (1.04 against 0.54 J/m²). The dipole is unchecked. Where two metals' barriers were calculated to differ by 0.65 eV or more, the measured difference was typically a third of that, so a ranking of metals is the calculation's, and may not hold in real contacts. The 25 electron barriers that were calculated at 0.6 eV or less, with 1.5 eV or more for holes, were 0.5 eV too low on average. About a fifth of the library was added after this comparison: most of its magnets, ordered alloys and semimetals, every crystal of over 24 atoms, and those with Pr, Nd or a noble gas. Eleven electron barriers with those metals, seven of them Cr's, were then 0.77 eV off, or 0.43 without Cr on BN, which was 2.2 eV too low. Three more were stopped unfinished.", "properties": {"electron barrier": {"bar": "missed, with an error in a change of substrate of 0.63 eV, against a bar of 0.40 and 1.31 for predicting no change", "least_change_taken_as_resolved": "0.65 eV"}, "hole barrier": {"bar": "missed, with an error in a change of substrate of 0.80 eV, against a bar of 0.40 and 1.71 for predicting no change", "least_change_taken_as_resolved": "0.8 eV"}}, "failed": {"a barrier's change between two metals on one substrate": "an error of 0.44 eV, against a bar of 0.40 and 0.38 for predicting no change", "work of separation": "an error in a change of 1.04 J/m², against a bar of 0.45 and 0.54 for predicting no change"}}, "known_limit": "Against measurements of liquid metals on crystals with a gap, this method's works of separation did worse than predicting no change. They are those of ideal, clean faces, and can be many times the measured ones, above all on diamond, SiC and nitrides. Our DFT code often warns that a k-mesh, which is shifted off Γ, lacks the crystal's symmetry. For 107 bulk crystals with that warning, the HSE06 gaps were within 0.1 eV of VASP's. Its effect on the slabs is untested.", "warnings": ["Nothing tests whether the two crystals would react, or whether this interface could be grown. Other faces, endings or oxygen contents can give very different values."], "caution": "Some of these results are doubtful; see the notes after them.", "substrate": {"formula": "SiC", "space_group": "F-43m", "lattice_lengths_A": [4.35, 4.35, 4.35], "face": "(110)", "cells_in_the_ending": 1, "outer_planes_before_relaxing": "SiC, SiC at 1.5 Å", "hse06_gap_eV": 2.22, "spin_orbit_coupling_included": false, "bare_ionisation_energy_eV": 6.72, "bare_electron_affinity_eV": 4.49}, "film": {"formula": "FeAl6", "space_group": "Cmcm", "lattice_lengths_A": [7.368, 6.39, 8.665], "face": "(100)", "cells_in_the_ending": 1, "outer_planes_before_relaxing": "Al₄, Fe₂Al₄ at 1.3 Å, Al₄ at 2.7 Å", "bare_work_function_eV": 3.98}, "fit": "1 cell of FeAl₆(100) on 4 of SiC(110), with [010] along [1-10], in 53.5 Å² and 152 atoms; the film is strained by +0.4% and −3.7% in the plane and +1.1% along its normal", "values": {"electron_barrier_eV": 0.44, "hole_barrier_eV": 1.79, "work_of_separation_J_per_m2": 2.83, "shortest_distance_across_A": 2.01, "interface_dipole_eV": -0.95}, "standard_errors": {}, "definitions": {"electron_barrier_eV": "The substrate's conduction edge less the Fermi level.", "hole_barrier_eV": "The Fermi level less the substrate's valence edge.", "work_of_separation_J_per_m2": "The energy to part the interface into two relaxed slabs, with the film still strained.", "shortest_distance_across_A": "The shortest distance between an atom of the substrate and one of the film.", "interface_dipole_eV": "How far joining raises the film's levels against the substrate's, from where a common vacuum level puts them."}, "search": ["the learned potential PET-MAD, with D3's dispersion, relaxed 32 placings, and has a work of separation of 2.81 J/m² for this one", "SiC ends, before relaxing and in one cell of its face, in SiC, SiC at 1.5 Å", "FeAl₆ ends, before relaxing and in one cell of its face, in Al₄, Fe₂Al₄ at 1.3 Å, Al₄ at 2.7 Å"], "other_endings": [], "bonding": "shortest distance across 2.01 Å (Al–C, the film's atom first); contacts within 1.17 times their covalent radii and 0.7 Å of both atoms' shortest: Al–C 7.5 per nm² at 2.01–2.03 Å, Al–Si 14.9 per nm² at 2.53–2.71 Å", "structure": {"cell_A": [[6.152, 0.0, 0.0], [0.0, 8.701, 0.0], [0.0, 0.0, 46.08]], "symbols": "Si C Si C Si C Si C Si C Si C Si C Si C Si C Si C Si C Si C Si C Si C Si C Si C Si C Si C Si C Si C Si C Si C Si C Si C Si C Si C Si C Si C Si C Si C Si C Si C Si C Si C Si C Si C Si C Si C Si C Si C Si C Si C Si C Si C Si C Si C Si C Si C Al Al Al Al Fe Fe Al Al Al Al Al Al Al Al Al Al Al Al Fe Fe Al Al Al Al Al Al Al Al Al Al Al Al Fe Fe Al Al Al Al Al Al Al Al Al Al Al Al Fe Fe Al Al Al Al Al Al Al Al", "substrate_atoms": 96, "positions_from_the_learned_potential_A": [[1.53, 1.95, 7.17], [6.15, 1.13, 6.93], [6.15, 0.0, 8.4], [1.54, 3.29, 8.44], [1.54, 2.17, 10.01], [6.15, 1.08, 9.98], [6.15, 0.0, 11.52], [1.54, 3.27, 11.53], [1.54, 2.18, 13.06], [0.0, 1.09, 13.06], [0.0, 0.0, 14.6], [1.54, 3.26, 14.6], [1.54, 2.18, 16.14], [0.0, 1.09, 16.14], [0.0, 0.0, 17.67], [1.54, 3.26, 17.67], [1.54, 2.17, 19.2], [6.15, 1.09, 19.2], [6.15, 8.7, 20.72], [1.53, 3.26, 20.73], [1.54, 2.17, 22.26], [6.14, 1.1, 22.25], [6.05, 8.68, 23.74], [1.61, 3.23, 23.75], [1.53, 6.3, 7.17], [6.15, 5.48, 6.93], [6.15, 4.35, 8.4], [1.54, 7.64, 8.44], [1.54, 6.52, 10.01], [6.15, 5.43, 9.98], [6.15, 4.35, 11.52], [1.54, 7.62, 11.53], [1.54, 6.53, 13.06], [0.0, 5.44, 13.06], [0.0, 4.35, 14.6], [1.54, 7.61, 14.6], [1.54, 6.53, 16.14], [0.0, 5.44, 16.14], [0.0, 4.35, 17.67], [1.54, 7.61, 17.67], [1.54, 6.53, 19.21], [0.0, 5.44, 19.2], [0.0, 4.35, 20.72], [1.54, 7.62, 20.76], [1.53, 6.54, 22.31], [0.01, 5.45, 22.24], [0.1, 4.33, 23.74], [1.47, 7.6, 23.88], [4.61, 1.95, 7.17], [3.07, 1.13, 6.93], [3.08, 0.0, 8.4], [4.61, 3.29, 8.44], [4.61, 2.17, 10.01], [3.07, 1.08, 9.98], [3.08, 0.0, 11.52], [4.61, 3.27, 11.53], [4.61, 2.18, 13.06], [3.08, 1.09, 13.06], [3.08, 0.0, 14.6], [4.61, 3.26, 14.6], [4.61, 2.18, 16.14], [3.08, 1.09, 16.14], [3.08, 0.0, 17.67], [4.61, 3.26, 17.67], [4.61, 2.18, 19.21], [3.08, 1.09, 19.22], [3.09, 8.7, 20.75], [4.61, 3.27, 20.76], [4.62, 2.19, 22.32], [3.08, 1.1, 22.3], [3.08, 0.0, 23.84], [4.68, 3.26, 23.88], [4.61, 6.3, 7.17], [3.07, 5.48, 6.93], [3.08, 4.35, 8.4], [4.61, 7.64, 8.44], [4.61, 6.52, 10.01], [3.07, 5.43, 9.98], [3.08, 4.35, 11.52], [4.61, 7.62, 11.53], [4.61, 6.53, 13.06], [3.08, 5.44, 13.06], [3.08, 4.35, 14.6], [4.61, 7.61, 14.6], [4.61, 6.53, 16.14], [3.08, 5.44, 16.14], [3.08, 4.35, 17.67], [4.61, 7.61, 17.67], [4.61, 6.52, 19.2], [3.07, 5.44, 19.22], [3.07, 4.35, 20.75], [4.62, 7.61, 20.73], [4.61, 6.52, 22.26], [3.07, 5.45, 22.3], [3.08, 4.36, 23.83], [4.54, 7.58, 23.75], [1.72, 5.25, 39.1], [4.43, 0.89, 39.11], [0.01, 3.07, 39.14], [0.01, 7.42, 39.15], [0.26, 0.89, 37.78], [5.89, 5.24, 37.78], [2.24, 2.15, 38.12], [3.91, 3.99, 38.13], [3.92, 6.51, 38.12], [2.24, 8.34, 38.13], [6.14, 3.07, 36.58], [0.01, 7.42, 36.58], [4.37, 0.89, 36.47], [1.78, 5.23, 36.47], [4.83, 5.24, 35.58], [1.33, 0.89, 35.58], [3.08, 3.07, 35.5], [3.08, 7.42, 35.51], [3.3, 0.89, 34.17], [2.86, 5.24, 34.17], [5.28, 2.17, 34.17], [0.88, 3.96, 34.17], [0.89, 6.53, 34.17], [5.28, 8.31, 34.17], [3.07, 3.06, 32.86], [3.08, 7.41, 32.86], [1.28, 0.89, 32.8], [4.88, 5.24, 32.8], [1.8, 5.24, 31.81], [4.36, 0.89, 31.81], [0.0, 3.06, 31.75], [0.0, 7.42, 31.76], [0.24, 0.85, 30.5], [5.92, 5.2, 30.5], [2.18, 2.22, 30.38], [3.9, 4.0, 30.47], [3.98, 6.57, 30.38], [2.26, 8.36, 30.47], [5.91, 2.91, 29.22], [0.25, 7.26, 29.22], [4.38, 0.63, 29.03], [1.78, 4.97, 29.03], [4.86, 5.29, 28.12], [1.29, 0.94, 28.12], [3.41, 2.86, 27.81], [2.74, 7.21, 27.81], [3.37, 0.6, 26.63], [2.79, 4.96, 26.63], [5.3, 1.66, 25.58], [0.74, 3.64, 26.99], [0.86, 6.02, 25.57], [5.42, 7.99, 27.0], [2.3, 2.4, 25.43], [3.86, 6.74, 25.43], [1.39, 8.57, 25.73], [4.76, 4.21, 25.73]], "relaxed_positions_A": [[1.53, 1.95, 7.17], [6.15, 1.13, 6.93], [6.15, 0.0, 8.4], [1.54, 3.29, 8.44], [1.54, 2.17, 10.01], [6.15, 1.08, 9.98], [6.15, 0.0, 11.52], [1.54, 3.27, 11.53], [1.54, 2.18, 13.06], [0.0, 1.09, 13.06], [0.0, 0.0, 14.6], [1.54, 3.26, 14.6], [1.54, 2.18, 16.14], [0.0, 1.09, 16.14], [0.0, 0.0, 17.67], [1.54, 3.26, 17.67], [1.54, 2.18, 19.21], [6.15, 1.09, 19.21], [6.15, 8.71, 20.74], [1.53, 3.26, 20.74], [1.54, 2.17, 22.27], [6.14, 1.11, 22.28], [6.07, 8.68, 23.78], [1.6, 3.22, 23.78], [1.53, 6.3, 7.17], [6.15, 5.48, 6.93], [6.15, 4.35, 8.4], [1.54, 7.64, 8.44], [1.54, 6.52, 10.01], [6.15, 5.43, 9.98], [6.15, 4.35, 11.52], [1.54, 7.62, 11.53], [1.54, 6.53, 13.06], [0.0, 5.44, 13.06], [0.0, 4.35, 14.6], [1.54, 7.61, 14.6], [1.54, 6.53, 16.14], [0.0, 5.44, 16.14], [0.0, 4.35, 17.67], [1.54, 7.61, 17.67], [1.54, 6.53, 19.22], [0.0, 5.44, 19.21], [0.0, 4.36, 20.74], [1.54, 7.63, 20.76], [1.53, 6.56, 22.31], [0.02, 5.46, 22.28], [0.08, 4.32, 23.78], [1.52, 7.68, 23.81], [4.61, 1.95, 7.17], [3.07, 1.13, 6.93], [3.08, 0.0, 8.4], [4.61, 3.29, 8.44], [4.61, 2.17, 10.01], [3.07, 1.08, 9.98], [3.08, 0.0, 11.52], [4.61, 3.27, 11.53], [4.61, 2.18, 13.06], [3.08, 1.09, 13.06], [3.08, 0.0, 14.6], [4.61, 3.26, 14.6], [4.61, 2.18, 16.14], [3.08, 1.09, 16.14], [3.08, 0.0, 17.67], [4.61, 3.26, 17.67], [4.61, 2.18, 19.22], [3.08, 1.09, 19.22], [3.09, 8.7, 20.76], [4.61, 3.28, 20.76], [4.62, 2.21, 22.31], [3.1, 1.12, 22.31], [3.1, 0.01, 23.83], [4.63, 3.33, 23.81], [4.61, 6.3, 7.17], [3.07, 5.48, 6.93], [3.08, 4.35, 8.4], [4.61, 7.64, 8.44], [4.61, 6.52, 10.01], [3.07, 5.43, 9.98], [3.08, 4.35, 11.52], [4.61, 7.62, 11.53], [4.61, 6.53, 13.06], [3.08, 5.44, 13.06], [3.08, 4.35, 14.6], [4.61, 7.61, 14.6], [4.61, 6.53, 16.14], [3.08, 5.44, 16.14], [3.08, 4.35, 17.67], [4.61, 7.61, 17.67], [4.62, 6.53, 19.21], [3.07, 5.44, 19.22], [3.06, 4.35, 20.76], [4.62, 7.61, 20.74], [4.61, 6.52, 22.27], [3.06, 5.47, 22.31], [3.06, 4.36, 23.83], [4.56, 7.57, 23.78], [1.72, 5.04, 39.2], [4.43, 0.68, 39.21], [0.0, 2.86, 39.24], [0.0, 7.21, 39.25], [0.26, 0.68, 37.88], [5.89, 5.03, 37.88], [2.24, 1.94, 38.22], [3.91, 3.78, 38.23], [3.92, 6.29, 38.22], [2.24, 8.12, 38.23], [6.14, 2.85, 36.68], [0.0, 7.2, 36.68], [4.37, 0.67, 36.57], [1.78, 5.02, 36.57], [4.83, 5.03, 35.67], [1.33, 0.68, 35.68], [3.08, 2.85, 35.6], [3.08, 7.2, 35.61], [3.29, 0.67, 34.27], [2.86, 5.02, 34.27], [5.27, 1.96, 34.27], [0.87, 3.74, 34.27], [0.88, 6.31, 34.27], [5.28, 8.09, 34.27], [3.07, 2.85, 32.96], [3.08, 7.2, 32.96], [1.28, 0.67, 32.9], [4.87, 5.02, 32.9], [1.8, 5.03, 31.91], [4.35, 0.67, 31.91], [0.0, 2.85, 31.85], [0.0, 7.2, 31.86], [0.24, 0.64, 30.59], [5.92, 4.99, 30.59], [2.17, 2.0, 30.44], [3.9, 3.79, 30.53], [3.98, 6.35, 30.44], [2.26, 8.14, 30.53], [5.92, 2.71, 29.29], [0.23, 7.06, 29.29], [4.4, 0.44, 29.09], [1.75, 4.79, 29.09], [4.89, 5.07, 28.14], [1.26, 0.72, 28.14], [3.4, 2.67, 27.88], [2.75, 7.02, 27.88], [3.36, 0.43, 26.7], [2.79, 4.78, 26.7], [5.49, 1.36, 25.91], [0.74, 3.39, 27.07], [0.66, 5.71, 25.91], [5.41, 7.74, 27.07], [2.35, 2.29, 25.42], [3.81, 6.64, 25.42], [1.44, 8.24, 25.75], [4.71, 3.89, 25.75]], "largest_force_eV_per_A": 0.043}, "notes_on_the_results": {"warnings": ["Alone, the slab of SiC has states deep in its gap, as a face that isn't fully reconstructed does. Its bare levels, the dipole and the work may therefore be far from a real surface's."]}, "run_times": ["structure search with the learned potential PET-MAD and D3 (152 atoms): 336 s on 16 vCPUs (Intel Xeon).", "r²SCAN+rVV10 potentials and edges of a bulk crystal in our DFT code (2 atoms): 6 s on 16 vCPUs (Intel Xeon).", "HSE06 band edges of a bulk crystal in our DFT code (2 atoms): 8 s on 16 vCPUs (Intel Xeon).", "r²SCAN+rVV10 relaxation of a slab in our DFT code, 3 runs (56 to 152 atoms): 61 to 361 s each on 16 vCPUs (AMD EPYC, Intel Xeon).", "r²SCAN+rVV10 single point of a slab in our DFT code, 3 runs (56 to 152 atoms): 38 to 177 s each on 16 vCPUs (AMD EPYC)."]}